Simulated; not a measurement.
{"property": "local vibrational modes of a defect", "host": "Hf₀.₅Zr₀.₅O₂ in hafnia's polar orthorhombic form, with Hf and Zr in alternate (001) planes", "formula": "HfZrO4", "defect": "Si on a site of Hf paired with an interstitial H", "symbol": "Si_Hf–H_i", "charge": "+1", "space_group_of_the_host": "Pc", "series": ["Local modes of an interstitial H paired with another defect, in Hf₀.₅Zr₀.₅O₂ in hafnia's polar orthorhombic form, with Hf and Zr in alternate (001) planes", "Local modes of Si_Hf–H_i in Hf₀.₅Zr₀.₅O₂ in hafnia's polar orthorhombic form, with Hf and Zr in alternate (001) planes, by charge", "Local modes of Si_Hf–H_i(+1) across hosts"], "method": "Every value is calculated by DFT, and not measured, in the plane-wave PAW program VASP 6.6.1, and is in the meta-GGA r²SCAN unless it's under another method's name. The cell has 96 sites, on the lattice of r²SCAN in our DFT code, with one mean-value k-point, a cutoff of 500 eV and the PAW files H_GW, Hf_sv_GW, O_GW_new, Si and Zr_sv_GW. Its charge has a uniform background, and its forces no correction for that. Each run began with a rough one in PBEsol, from neutral atoms, whose mismatch in charge can set off a BRMIX warning there. The form and spin that it starts from were the lowest at this charge in HSE06, in a search of many sites, shapes and spins in our DFT code, on an earlier build, in which this charge is stable for some Fermi levels. That leaves out states whose carrier spreads into the host's bands. Such a search misses a lower form in about 4% of cases. r²SCAN relaxed that start, and moved each light atom (H#2 and Si#1) by ±0.02 Å along three axes. The other force constants began as the perfect supercell's in r²SCAN, with guessed springs for new bonds. Those that a local mode needs were then calculated, by further moves along it, until at least 95% of it lay along calculated moves. That analysis is by our own code. To compare methods, the screened hybrid HSE06 and the GGAs PBEsol and RPBE were each set to relax the defect in that cell, and to move it there along the highest of those modes, up to three (only the highest of a degenerate set), allowing for a small change in their shape. All keep that one lattice. Each method's own would change its values. A stretch's anharmonic levels solve Schrödinger's equation on r²SCAN's curve along that mode alone. That leaves out its coupling to bends, rotation and the neighbours' own motion, which matters most for H between two atoms or in a strong hydrogen bond. There is no dispersion term, spin–orbit coupling, temperature or zero-point expansion of the lattice.", "lab_check": "For modes of H, r²SCAN passed a check against 43 measured lines, mostly stretches, in Si, Ge, III–V and II–VI compounds and oxides. Taking the anharmonic fundamental where one is given, it was 3.3% off on average and 12% at worst, and its changes between defects in one host were 15% off, with the right sign in all 61 that were over 3%. Ten of those stretches have only a harmonic value, which was 5% too high on average. With the same anharmonic shifts, HSE06 was about 4% off (mostly too high), PBEsol 6% (mostly too low) and RPBE 3%. For modes of heavier atoms, r²SCAN passed a check against 45 measured lines in semiconductors, with none in an oxide. It found no mode for one. Its harmonic values of the rest were 2.0% off on average and 9% at worst, and its changes between defects in one host were 8% off, with the right sign in 269 of the 270 that were over 3%. HSE06 was about 2% off, and PBEsol and RPBE 3 to 4% too low. Over both H and heavier atoms, 45 isotope shifts were 4.6% off. Most of the measured lines were read in abstracts, reviews and tables, and no mode in a gap of the host's bands was among them.", "known_error": "In 95 defects in oxides, nitrides and other crystals with wide gaps, a cell of about twice this size changed local modes by 0.5% on average and 2.6% at most, but for one that relaxed otherwise. A 2×2×2 k-mesh changed those of about 120 defects by 0.2% on average and 3% at most. Harder PAW files at 950 eV changed 115 defects' modes by 0.5% on average and 7% at most. Moving every atom changed three defects' by at most 0.2%. A mode near a band's edge can count as local in one cell and not in another, and one can be missed if it's weakly localised, above all in a gap, or if it lies mostly on a displaced neighbour. Under 1,000 cm⁻¹ HSE06's values, which come from its forces, are now and then rough. ", "definitions": "A local mode here lies outside the perfect crystal's phonon bands (over 1% above their top, or in a gap and 2.5% clear of them), and has at least 30% of its kinetic energy on the light atoms and their neighbours. The defect's other atoms may have modes of their own, which are given apart, and only where they were calculated and lie over 2% above the bands. The point group is that of the atoms within about 3 Å of the defect, to 0.05 Å. Modes that it makes degenerate are given as one, at their mean, since the cell's shape and its k-points can split them, and can lower the point group too. Wavenumbers are harmonic unless they're called anharmonic, and are for each element's commonest isotope. Whether a mode shows in infrared absorption or Raman scattering isn't calculated. A light atom's force constants and own wavenumbers are with every other atom held, along its three principal axes, and aren't lines of a spectrum. Its quartiles are those of the wavenumbers among which its kinetic energy along that axis is shared once all atoms move. Inside the host's bands these are rough, since they rest mostly on the perfect crystal's force constants, and are no sharp lines. A small v is a vacancy.", "notes": ["In the search r²SCAN preferred a somewhat different structure, so in r²SCAN this one may be metastable."], "structure_in_r²SCAN": {"shape": "One Si lies 0.46 Å from a 7-fold site of Hf, with 6 O at 1.78 to 1.87 Å and 1 H at 2.19 Å. One H lies between the sites, with 1 O at 0.98 Å. Those two atoms are 2.19 Å apart.", "point_group": "C1", "atoms_Å": {"Si#1": "0.000 0.000 0.000", "H#2": "-1.867 -0.547 -0.995", "O#3": "-1.119 -1.157 -0.850", "O#4": "0.155 -0.983 1.475", "O#5": "1.352 -0.943 -0.764", "O#6": "0.992 1.204 0.960", "O#7": "0.411 1.147 -1.379", "O#8": "-1.444 0.932 0.735", "Zr#9": "-3.407 0.003 -2.893", "O#10": "-2.231 1.160 -1.717"}, "largest_force_left_eV/Å": 0.007}, "electrons_in_r²SCAN": {"net_spin_μB": 0, "least_gap_within_one_spin_at_the_k_point_eV": 4.66, "energies_of_other_net_spins_above_it_unrelaxed_eV": {"2 μB": 4.68}}, "top_of_the_host's_phonon_bands_in_r²SCAN": "784 cm⁻¹, from the force constants of a perfect cell of 144 sites. Those lack the long-range field of the longest longitudinal optical waves, which may lie higher, or in a gap. Without that field a gap among the optical bands can also close, and a mode in it then isn't listed.", "local_modes": [{"r²SCAN_wavenumber_cm⁻¹": 3516, "degeneracy": 1, "lies": "349% above the host's phonon bands", "motion": "It mainly stretches O#3–H#2.", "shares_of_its_kinetic_energy": {"H#2": 0.94, "O#3": 0.06}, "moves_for_a_longest_of_1": {"H#2": "-0.79 0.59 -0.17", "O#3": "0.05 -0.04 0.01"}, "changes_of_bonds_with_those_moves": {"H#2–O#3": 1.06, "H#2–Zr#9": -0.74, "Si#1–H#2": 0.6}, "isotopes_in_r²SCAN": [{"change": "D in place of H at H#2", "wavenumber_cm⁻¹": 2556, "shift_cm⁻¹": -959.7, "ratio_of_H's_to_D's": 1.375}, {"change": "¹⁸O in place of ¹⁶O at O#3", "wavenumber_cm⁻¹": 3505, "shift_cm⁻¹": -10.9}], "anharmonic_in_r²SCAN": {"fundamental_cm⁻¹": 3313, "change_from_the_harmonic_%": -5.8, "first_overtone_cm⁻¹": 6408, "fundamental_with_D_cm⁻¹": 2450, "ratio_of_H's_to_D's": 1.352, "change_in_O#3–H#2_in_Å_and_energy_in_eV": ["-0.256 2.915", "-0.128 0.493", "0.000 0.000", "0.128 0.261", "0.256 0.779", "0.384 1.325", "0.511 1.804"], "notes": ["Of the terms that are left out, the neighbours' giving way to its mean pull would by itself lower it by roughly 1%."]}, "by_method_cm⁻¹": {"r²SCAN": 3516, "HSE06": 3610, "PBEsol": 3221, "RPBE": 3330}, "methods'_range_as_%_of_their_mean": 11.4}, {"r²SCAN_wavenumber_cm⁻¹": 1180, "degeneracy": 1, "lies": "50% above the host's phonon bands", "motion": "H#2 moves across its bond to O#3: a bend, or wag.", "shares_of_its_kinetic_energy": {"H#2": 0.92, "O#3": 0.05}, "moves_for_a_longest_of_1": {"H#2": "-0.39 -0.65 -0.66", "O#3": "-0.01 0.05 0.02"}, "changes_of_bonds_with_those_moves": {"H#2–Zr#9": -0.6, "Si#1–H#2": 0.81}, "isotopes_in_r²SCAN": [{"change": "D in place of H at H#2", "wavenumber_cm⁻¹": 871, "shift_cm⁻¹": -308.0, "ratio_of_H's_to_D's": 1.353}, {"change": "¹⁸O in place of ¹⁶O at O#3", "wavenumber_cm⁻¹": 1176, "shift_cm⁻¹": -3.4}], "by_method_cm⁻¹": {"r²SCAN": 1180, "HSE06": 1188, "PBEsol": 1189, "RPBE": 1189}, "methods'_range_as_%_of_their_mean": 0.8}], "light_atoms_in_r²SCAN": [{"atom": "H#2", "neighbours_Å": {"O#3": 0.976, "Zr#9": 2.506}, "angle_between_them_°": 136, "nearest_N_O_or_F_that_it_faces": "O#10, at 1.89 Å from it and 2.71 Å from O#3, with an angle of 140° at the H", "principal_axes": [{"axis": "-0.79 0.59 -0.17", "force_constant_eV/Å²": 43.3, "own_wavenumber_cm⁻¹": 3418, "quartiles_cm⁻¹": [3520, 3520, 3520]}, {"axis": "0.35 0.67 0.66", "force_constant_eV/Å²": 4.81, "own_wavenumber_cm⁻¹": 1139, "quartiles_cm⁻¹": [1180, 1180, 1180]}, {"axis": "0.50 0.46 -0.73", "force_constant_eV/Å²": 1.12, "own_wavenumber_cm⁻¹": 550, "quartiles_cm⁻¹": [440, 590, 620]}], "harmonic_zero_point_energy_saved_by_D_meV": 90}, {"atom": "Si#1", "neighbours_Å": {"O#4": 1.779, "O#5": 1.817, "O#3": 1.819, "O#6": 1.832, "O#7": 1.841, "O#8": 1.869, "H#2": 2.185}, "principal_axes": [{"axis": "0.63 0.23 0.74", "force_constant_eV/Å²": 27.1, "own_wavenumber_cm⁻¹": 513, "quartiles_cm⁻¹": [390, 500, 610]}, {"axis": "0.30 0.81 -0.51", "force_constant_eV/Å²": 22.8, "own_wavenumber_cm⁻¹": 471, "quartiles_cm⁻¹": [360, 460, 520]}, {"axis": "0.71 -0.55 -0.44", "force_constant_eV/Å²": 19.1, "own_wavenumber_cm⁻¹": 431, "quartiles_cm⁻¹": [350, 400, 470]}]}], "bonds_by_method_Å": {"H#2–O#3": {"r²SCAN": 0.976, "HSE06": 0.971, "PBEsol": 0.999, "RPBE": 0.988}, "H#2···O#10": {"r²SCAN": 1.889, "HSE06": 1.904, "PBEsol": 1.75, "RPBE": 1.769}, "mean from Si#1 to O#4, O#5, O#3, O#6 and O#7": {"r²SCAN": 1.818, "HSE06": 1.814, "PBEsol": 1.825, "RPBE": 1.828}}, "host_crystal": {"primitive_cell_Å": ["0.0000 5.0511 0.0000", "-0.0077 0.0000 5.0781", "5.2654 0.0000 -0.0080"], "supercell_matrices": {"96 sites": [[0, 0, 2], [1, 2, 0], [-2, 0, 1]]}}, "run_times": ["r²SCAN relaxation, force constants and local modes, in VASP, in the small cell (97 atoms): 3,329 s on 16 vCPUs (AMD EPYC).", "HSE06 relaxation and displacements, in VASP, in the small cell (97 atoms): 7,441 s on 32 vCPUs (Intel Xeon).", "PBEsol relaxation and displacements, in VASP, in the small cell (97 atoms): 1,295 s on 16 vCPUs (AMD EPYC).", "RPBE relaxation and displacements, in VASP, in the small cell (97 atoms): 1,597 s on 16 vCPUs (AMD EPYC).", "r²SCAN single point at another spin, in VASP, in the small cell (97 atoms): 395 s on 16 vCPUs (AMD EPYC)."]}